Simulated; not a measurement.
{"property": "local vibrational modes of a defect", "host": "monoclinic HfO₂", "formula": "HfO2", "defect": "Mg on a site of Hf paired with S on a site of O", "symbol": "Mg_Hf–S_O", "charge": "+2", "space_group_of_the_host": "P2_1/c", "series": ["Local modes of S on a site of O paired with another defect, in monoclinic HfO₂", "Local modes of Mg_Hf–S_O in monoclinic HfO₂, by charge", "Local modes of Mg_Hf–S_O(+2) across hosts"], "method": "Every value is calculated by DFT, and not measured, in the plane-wave PAW program VASP 6.6.1, and is in the meta-GGA r²SCAN unless it's under another method's name. The cell has 96 sites, on the lattice of r²SCAN in our DFT code, with one mean-value k-point, a cutoff of 500 eV and the PAW files Hf_sv_GW, Mg, O_GW_new and S_GW. Its charge has a uniform background, and its forces no correction for that. Each run began with a rough one in PBEsol, from neutral atoms, whose mismatch in charge can set off a BRMIX warning there. The form and spin that it starts from were the lowest at this charge in HSE06, in a search of many sites, shapes and spins in our DFT code, on an earlier build, in which this charge is stable for some Fermi levels. That leaves out states whose carrier spreads into the host's bands. Such a search misses a lower form in about 4% of cases. r²SCAN relaxed that start, and moved the light atom (S#1) by ±0.02 Å along three axes. The other force constants began as the perfect supercell's in r²SCAN, with guessed springs for new bonds. Those that a local mode needs were then calculated, by further moves along it, until at least 95% of it lay along calculated moves. That analysis is by our own code. To compare methods, the screened hybrid HSE06 and the GGAs PBEsol and RPBE were each set to relax the defect in that cell, and to move it there along the highest of those modes, up to three (only the highest of a degenerate set), allowing for a small change in their shape. All keep that one lattice. Each method's own would change its values. There is no dispersion term, spin–orbit coupling, temperature or zero-point expansion of the lattice.", "lab_check": "For modes of heavier atoms, r²SCAN passed a check against 45 measured lines in semiconductors, with none in an oxide. It found no mode for one. Its harmonic values of the rest were 2.0% off on average and 9% at worst, and its changes between defects in one host were 8% off, with the right sign in 269 of the 270 that were over 3%. HSE06 was about 2% off, and PBEsol and RPBE 3 to 4% too low. Over both H and heavier atoms, 45 isotope shifts were 4.6% off. Most of the measured lines were read in abstracts, reviews and tables, and no mode in a gap of the host's bands was among them.", "known_error": "In 95 defects in oxides, nitrides and other crystals with wide gaps, a cell of about twice this size changed local modes by 0.5% on average and 2.6% at most, but for one that relaxed otherwise. A 2×2×2 k-mesh changed those of about 120 defects by 0.2% on average and 3% at most. Harder PAW files at 950 eV changed 115 defects' modes by 0.5% on average and 7% at most. Moving every atom changed three defects' by at most 0.2%. A mode near a band's edge can count as local in one cell and not in another, and one can be missed if it's weakly localised, above all in a gap, or if it lies mostly on a displaced neighbour. Under 1,000 cm⁻¹ HSE06's values, which come from its forces, are now and then rough. ", "definitions": "A local mode here lies outside the perfect crystal's phonon bands (over 1% above their top, or in a gap and 2.5% clear of them), and has at least 30% of its kinetic energy on the light atoms and their neighbours. The defect's other atoms may have modes of their own, which are given apart, and only where they were calculated and lie over 2% above the bands. The point group is that of the atoms within about 3 Å of the defect, to 0.05 Å. Modes that it makes degenerate are given as one, at their mean, since the cell's shape and its k-points can split them, and can lower the point group too. Wavenumbers are harmonic unless they're called anharmonic, and are for each element's commonest isotope. Whether a mode shows in infrared absorption or Raman scattering isn't calculated. A light atom's force constants and own wavenumbers are with every other atom held, along its three principal axes, and aren't lines of a spectrum. Its quartiles are those of the wavenumbers among which its kinetic energy along that axis is shared once all atoms move. Inside the host's bands these are rough, since they rest mostly on the perfect crystal's force constants, and are no sharp lines. A small v is a vacancy.", "structure_in_r²SCAN": {"shape": "One Mg lies between the sites, with 5 O at 1.94 to 2.16 Å, 1 S at 2.34 Å and 2 Hf at 2.75 to 2.83 Å. One S lies between the sites, with 2 O at 1.57 to 1.62 Å, 1 Mg at 2.34 Å and 2 Hf at 2.65 to 3.31 Å. A 3-fold site of O is empty, 3.15 Å from the Mg and 1.40 Å from the S. A 7-fold site of Hf is empty, 1.28 Å from the Mg and 1.07 Å from the S. The two empty sites are 2.05 Å apart. Those two atoms are 2.34 Å apart.", "point_group": "C1", "atoms_Å": {"S#1": "0.000 0.000 0.000", "O#2": "0.329 1.233 -0.916", "O#3": "-0.126 0.601 1.495", "Mg#4": "-2.276 -0.298 -0.449", "Hf#5": "1.593 -0.539 2.044", "Hf#6": "2.009 2.535 -0.679"}, "largest_force_left_eV/Å": 0.007}, "electrons_in_r²SCAN": {"net_spin_μB": 0, "least_gap_within_one_spin_at_the_k_point_eV": 4.29, "energies_of_other_net_spins_above_it_unrelaxed_eV": {"2 μB": 3.88}}, "top_of_the_host's_phonon_bands_in_r²SCAN": "820 cm⁻¹, from the force constants of a perfect cell of 144 sites. Those lack the long-range field of the longest longitudinal optical waves, which may lie higher, or in a gap. Without that field a gap among the optical bands can also close, and a mode in it then isn't listed.", "local_modes": [{"r²SCAN_wavenumber_cm⁻¹": 930, "degeneracy": 1, "lies": "13% above the host's phonon bands", "motion": "It mainly stretches O#2–S#1.", "shares_of_its_kinetic_energy": {"O#2": 0.68, "S#1": 0.27}, "moves_for_a_longest_of_1": {"S#1": "-0.10 -0.37 0.22", "O#2": "0.30 0.79 -0.53", "O#3": "-0.02 0.07 0.08"}, "changes_of_bonds_with_those_moves": {"S#1–O#2": 1.44, "S#1–Mg#4": -0.13, "S#1–Hf#5": -0.2, "S#1–Hf#6": 0.39}, "isotopes_in_r²SCAN": [{"change": "³⁴S in place of ³²S at S#1", "wavenumber_cm⁻¹": 923, "shift_cm⁻¹": -7.3}, {"change": "¹⁸O in place of ¹⁶O at O#2", "wavenumber_cm⁻¹": 895, "shift_cm⁻¹": -35.4}], "by_method_cm⁻¹": {"r²SCAN": 930, "HSE06": 964, "PBEsol": 904, "RPBE": 905}, "methods'_range_as_%_of_their_mean": 6.5}, {"r²SCAN_wavenumber_cm⁻¹": 835, "degeneracy": 1, "lies": "2% above the host's phonon bands, but so near them that the longest longitudinal optical waves, which the cell lacks, may reach it", "motion": "It mainly stretches O#3–S#1.", "shares_of_its_kinetic_energy": {"O#3": 0.61, "S#1": 0.24}, "moves_for_a_longest_of_1": {"S#1": "0.02 -0.17 -0.41", "O#2": "0.01 0.01 0.06", "O#3": "-0.21 0.51 0.84", "Mg#4": "0.04 -0.03 -0.06"}, "changes_of_bonds_with_those_moves": {"S#1–O#2": -0.13, "S#1–O#3": 1.43, "S#1–Mg#4": -0.1, "S#1–Hf#5": 0.28}, "isotopes_in_r²SCAN": [{"change": "³⁴S in place of ³²S at S#1", "wavenumber_cm⁻¹": 829, "shift_cm⁻¹": -5.9}, {"change": "¹⁸O in place of ¹⁶O at O#3", "no_value": "It then mixes with other modes, or no longer counts as local."}], "by_method_cm⁻¹": {"r²SCAN": 835, "HSE06": 876, "PBEsol": 816, "RPBE": 808}, "methods'_range_as_%_of_their_mean": 8.2}], "light_atoms_in_r²SCAN": [{"atom": "S#1", "neighbours_Å": {"O#2": 1.571, "O#3": 1.616, "Mg#4": 2.339, "Hf#5": 2.647, "Hf#6": 3.305}, "principal_axes": [{"axis": "-0.20 -0.69 0.69", "force_constant_eV/Å²": 37.8, "own_wavenumber_cm⁻¹": 567, "quartiles_cm⁻¹": [250, 380, 930]}, {"axis": "0.32 0.63 0.71", "force_constant_eV/Å²": 29.2, "own_wavenumber_cm⁻¹": 498, "quartiles_cm⁻¹": [220, 340, 610]}, {"axis": "0.93 -0.36 -0.09", "force_constant_eV/Å²": 17.2, "own_wavenumber_cm⁻¹": 383, "quartiles_cm⁻¹": [230, 330, 460]}]}], "bonds_by_method_Å": {"mean from S#1 to O#2 and O#3": {"r²SCAN": 1.594, "HSE06": 1.581, "PBEsol": 1.601, "RPBE": 1.608}}, "host_crystal": {"primitive_cell_Å": ["5.1136 0.0000 -0.0068", "0.0000 5.1816 0.0000", "-0.8647 0.0000 5.2237"], "supercell_matrices": {"96 sites": [[0, 0, -2], [2, 0, 1], [-1, -2, 0]]}}, "run_times": ["r²SCAN relaxation, force constants and local modes, in VASP, in the small cell (96 atoms): 4,403 s on 16 vCPUs (AMD EPYC).", "HSE06 relaxation and displacements, in VASP, in the small cell (96 atoms): 4,655 s on 32 vCPUs (AMD EPYC).", "PBEsol relaxation and displacements, in VASP, in the small cell (96 atoms): 1,130 s on 16 vCPUs (AMD EPYC).", "RPBE relaxation and displacements, in VASP, in the small cell (96 atoms): 1,356 s on 16 vCPUs (AMD EPYC).", "r²SCAN single point at another spin, in VASP, in the small cell (96 atoms): 230 s on 32 vCPUs (Intel Xeon)."]}